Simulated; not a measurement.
{"series": "Local modes of O_i(+2) across hosts", "what_changes": "the host", "about": "These values are gathered from the members' own records, and the series may have further members that aren't given here. A pair of members is compared in the methods that have both. The methods disagree on it if two put it in opposite orders, each by more than any stated margin, and it's otherwise too close to tell if one is within that margin. Signs are counted likewise. A percentage is null where the mean size is within the margin. Agreement between methods doesn't show that they're right.", "quantities": [{"quantity": "the harmonic wavenumber of the highest local vibrational mode of the defect's light atoms and their neighbours, in cm⁻¹", "methods_and_checks": ["Plane-wave PAW DFT in VASP, by finite displacements, in cells of 64 to 224 sites. Each method relaxes the defect itself, on one fixed lattice. A mode counts as local only outside the host's phonon bands, so a defect with none may still vibrate faster than one whose mode lies in a gap between them. Another method's value is for the mode that is highest in r²SCAN, though it may not be that method's own highest. It's r²SCAN's value times their ratio, which may be from a smaller cell or fewer k-points. A small v is a vacancy. For modes of heavier atoms, r²SCAN passed a check against 45 measured lines in semiconductors, with none in an oxide. It found no mode for one. Its harmonic values of the rest were 2.0% off on average and 9% at worst, and its changes between defects in one host were 8% off, with the right sign in 269 of the 270 that were over 3%. HSE06 was about 2% off, and PBEsol and RPBE 3 to 4% too low."], "members": [{"member": "bixbyite In₂O₃", "note": "In r²SCAN it lies 44% above the host's phonon bands. The light atom with the largest share is O (59%), which is nearest to O at 1.44 Å and O at 1.46 Å.", "r²SCAN": 904.0, "HSE06": 1005.0, "PBEsol": 886.0, "RPBE": 863.0}, {"member": "bixbyite Y₂O₃", "note": "In r²SCAN it lies 40% above the host's phonon bands. The light atom with the largest share is O (54%), which is nearest to O at 1.47 Å and O at 1.47 Å.", "r²SCAN": 868.0, "HSE06": 969.0, "PBEsol": 853.0, "RPBE": 816.0}, {"member": "monoclinic HfO₂", "note": "In r²SCAN no such mode was found."}, {"member": "monoclinic ZrO₂", "note": "In r²SCAN it lies 4% above the host's phonon bands, but so near them that the longest longitudinal optical waves, which the cell lacks, may reach it. The light atom with the largest share is O (50%), which is nearest to O at 1.46 Å and O at 1.49 Å.", "r²SCAN": 840.0, "HSE06": 954.0, "PBEsol": 818.0, "RPBE": 788.0}], "agreement": {"margin": 10.0, "all methods": {"on_each_member's_sign": {"agree": 3, "disagree": 0}, "on_each_pair's_order": {"agree": 3, "disagree": 0}}, "HSE06 against r²SCAN": {"on_each_member's_sign": {"agree": 3, "disagree": 0}, "on_each_pair's_order": {"agree": 3, "disagree": 0}, "mean_difference": 105.0, "mean_absolute_difference_as_percent_of_the_mean_size": 12.1, "mean_absolute_difference_in_changes_between_members_as_percent_of_their_mean_size": 20.3}, "PBEsol against r²SCAN": {"on_each_member's_sign": {"agree": 3, "disagree": 0}, "on_each_pair's_order": {"agree": 3, "disagree": 0}, "mean_difference": -18.3, "mean_absolute_difference_as_percent_of_the_mean_size": 2.1, "mean_absolute_difference_in_changes_between_members_as_percent_of_their_mean_size": 10.9}, "RPBE against r²SCAN": {"on_each_member's_sign": {"agree": 3, "disagree": 0}, "on_each_pair's_order": {"agree": 3, "disagree": 0}, "mean_difference": -48.3, "mean_absolute_difference_as_percent_of_the_mean_size": 5.6, "mean_absolute_difference_in_changes_between_members_as_percent_of_their_mean_size": 17.2}}}]}